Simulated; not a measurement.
{"formula": "TaNb3(PO4)6", "space_group": "R3", "property": "lattice thermal conductivity", "of": {"temperature_K": 300}, "method": {"name": "harmonic phonons by finite displacements in r²SCAN", "program": "Our DFT code for the forces and phonopy 4.13 for the interpolation, with our own scripts for the force constants and sums", "known_error": "In our tests of r²SCAN, 11 of 136 crystals with a measured structure had an imaginary mode, and in 7 crystals whose lowest mode was at 20i to 73i cm⁻¹, VASP's lay within 9 cm⁻¹ of it."}, "notes": ["Wavevectors q are in the reciprocal axes of the conventional cell.", "The values leave out spin–orbit coupling.", "The remaining notes are on the crystal's structure and ground state.", "r²SCAN can choose the wrong magnetic order, or give one to a crystal that really has none."], "caution": "Some of these results are doubtful; see the notes after them.", "structure": {"cell": {"a": 8.785, "c": 21.978}, "sites": [["Ta", "3a", 0, 0, -0.0007], ["Nb", "3a", 0, 0, 0.2169], ["Nb", "3a", 0, 0, 0.4982], ["Nb", "3a", 0, 0, 0.7158], ["P", "9b", -0.0011, 0.2838, 0.1084], ["P", "9b", 0.0038, 0.7177, 0.6067], ["O", "9b", 0.0235, 0.1972, 0.7659], ["O", "9b", 0.0184, 0.19, 0.0522], ["O", "9b", 0.0311, 0.8264, 0.2675], ["O", "9b", 0.0364, 0.8306, 0.5503], ["O", "9b", 0.1573, 0.6821, 0.3299], ["O", "9b", 0.1645, 0.6931, 0.6159], ["O", "9b", 0.1651, 0.4626, 0.1135], ["O", "9b", 0.16, 0.4612, 0.8318]], "relaxed_in": "r²SCAN", "starting_structure": "a guess, made by putting other elements into another crystal's structure, and relaxing or resizing it with learned potentials"}, "values": {"conductivity_W_per_m_K": null}, "ground_state": {"method": "r²SCAN", "program": "our DFT code", "energy_above_hull_meV_per_atom": 0, "magnetic_order": "ferromagnetic"}, "notes_on_the_results": {"notes": ["No conductivity was calculated, since the Boltzmann equation needs every phonon to be real.", "With so small a gap the electrons are smeared by 0.15 eV, as a metal's are, which can put some of them across it.", "There are imaginary modes at 4 of the 4 wavevectors that were calculated. The lowest calculated mode is 101i cm⁻¹ at q = (0, 1/2, 1). It has 94% of its kinetic energy on O. O moves furthest. So the crystal would distort at 0 K, unless zero-point motion prevents it. Heat can make such a structure stable, which harmonic phonons can't show.", "The remaining notes are on the crystal's structure and ground state.", "Without a U, the gap in r²SCAN of a compound with moments on an open d shell can be several times too narrow."]}, "run_times": {"this_property": ["Our DFT code, r²SCAN single point, 307 runs (spin-polarised): from 86 s (34 atoms, 128 k-points) to 12 min (68 atoms, 64 k-points) on 16 vCPUs, summing to 28 h.", "phonopy, phonon spectrum and thermal properties from given force constants (34 atoms): 5 s on 4 vCPUs (Intel Xeon).", "phonopy, phonon density of states from given force constants (34 atoms): 2 s on 4 vCPUs (Intel Xeon).", "Together these used 448 vCPU-hours."]}}